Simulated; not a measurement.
{"property": "binding of a point defect to a dislocation", "host": "Cu", "host_structure": "fcc", "dislocation": "1/2⟨110⟩ 60° dislocation", "burgers_vector": "1/2⟨110⟩, 2.52 Å long", "line": "⟨110⟩", "glide_plane": "{111}", "defect": "Pt in place of Cu", "series": ["Substitutes for Cu, and its vacancy, at the 1/2⟨110⟩ 60° dislocation in Cu, by defect", "Pt in place of Cu at the dislocations of Cu, by dislocation", "Substitutional Pt at the 1/2⟨110⟩ 60° dislocation in fcc elements, by host"], "definition": "The defect's energy in the perfect crystal less that at its best place found at the core, each over the same cell without it, so that a positive value means attraction. The defect is defined by the atoms added and removed, and may take any shape.", "cell": "A periodic cell of 630 atoms, 7.6 Å long along the line, has two straight dislocations of opposite sign. Each lies 22 Å from the nearest other, and the cell was strained to cancel its mean normal stresses across the line, which leaves shear stresses of up to 0.9 GPa. Like dislocations repeat every 38 Å on a glide plane, which makes a split or spread core narrower than a lone one. One dislocation takes the defect.", "method": "Plane-wave PAW DFT in our DFT code, at 0 K, with no vibrations or spin–orbit coupling. Every run has a cutoff of 330 eV (the middle of its fade, and below the program's default for many elements), with our DFT code's larger frozen core for Cu, and Gaussian smearing of 0.25 eV. PBEsol relaxed the structures, at its own lattice. The values in r²SCAN and RPBE are single points on those, scaled to each one's own volume. Each supercell's energy follows our DFT code's search for lower electronic states, magnetic ones included. The reference is a perfect supercell of 243 atoms with the same length along the line. Forces are under 0.02 eV/Å, with the atoms over 10 Å across the line from the defect held, on a 1×1×2 k-mesh that is shifted by a quarter step. Half-shifted meshes of 2×3×8 and 3×3×8 in the two cells, run from the same moments with no new search, change PBEsol's binding by +0.04 eV, which is added to each method's value. They also decide between places within 0.08 eV.", "search": "At the core the learned potential PET-MAD made 42 relaxations, from unlike sites and from random leaps. DFT relaxed 4 structures: the lowest of those and some sites picked for their strain or bonding. The perfect crystal was searched likewise, with 1 in DFT.", "known_errors": "This kind of calculation narrowly missed its check against measurements. r²SCAN gave 9 of 13 bindings within a factor of 1.5 (median error 18%), while H in Al, N in Fe, O in Ta and Ag in Al were 36 to 70% too weak. Differences between like cases had 13 of 16 signs right, but a median error of 53%, where 50% was allowed. That covers only the hosts Al, Fe, Ni, Cu, Ag, Ta and W. In a test with embedded-atom potentials, this cell bound a vacancy 15% more strongly in Al and 26% more strongly in Cu than a cell over twice as wide. In 5 DFT repeats, a line at least half as long again changed the binding by 0.015 eV (3%) on average. In 11 random cases, a search twice as wide and from another seed changed none by over 0.03 eV (3%). On nine bindings in Al, Cu, Mo and W, eight of them in smaller cells, r²SCAN in VASP differed by 0.012 eV (2%) on average, and by at most 0.035 eV (9%). On 27 in Al, Nb and Ta it differed by 0.029 eV (4%) on average, and most for Fe, whose moments differed too: by 0.12 eV (14%) in Ta, and by 0.23 eV in Nb, where our DFT code found no binding. In 58 tests of r²SCAN, PBEsol and RPBE on small cells, these settings gave forces within 0.5% of those at 600 eV with the default cores.", "binding_energy_eV": {"PBEsol": 0.15, "r²SCAN": 0.15, "RPBE": 0.09}, "agreement": "All find attraction. They span 0.06 eV, or 46% of their mean size.", "by_place": {"about": "PBEsol's binding at each unlike place that it relaxed, on the relaxations' mesh, plus the finer meshes' change of the best place's binding. So the other rows can be 0.1 eV off.", "columns": ["x from the core's middle (Å)", "y", "the clean site's volume (% over the crystal's)", "nearest atoms", "binding (eV)"], "rows": [[-3.2, 1.2, 5.9, "13 Cu at 2.51–2.94 Å", 0.15], [-0.9, 1.3, 4.6, "12 Cu at 2.51–2.70 Å", 0.12], [15.7, -0.4, -0.2, "12 Cu at 2.55–2.58 Å", -0.01, "between the dislocations"], [-3.4, -0.8, -2.9, "12 Cu at 2.48–3.06 Å", -0.19]]}, "structures_in_PBEsol": {"about": "Of the main states. Atoms are given in Å from the guest, with z along the line, and at the core y normal to {111}. The crystal's nearest neighbours are 2.52 Å apart. A Löwdin charge depends on its basis, and suits only a comparison of the two places.", "clean_core": {"atoms_unlike_the_crystal's_by_common_neighbour_analysis_in_2.52_ang_of_line": {"hcp": 6, "other": 5}}, "at_the_core": {"ang_from_the_core's_middle": 3.5, "side": "away from the extra half-plane (stretched)", "clean_site's_Voronoi_volume_percent_over_the_crystal's": 5.9, "nearest_atoms": "13 Cu at 2.51–2.94 Å", "ang_off_its_site": 0.02, "host_atoms_that_moved_over_0.3_bonds": 0, "Lowdin_charge_e": -0.26, "moment_added_to_the_cell_muB": 0.0, "atoms": ["Pt 0.00 0.00 0.00", "Cu -0.09 -2.18 1.24", "Cu -0.09 -2.17 -1.32", "Cu -0.81 2.10 -1.19", "Cu -0.02 -0.01 -2.55", "Cu -0.02 0.00 2.56", "Cu 1.52 2.07 0.11", "Cu -0.80 2.08 1.36", "Cu 2.36 0.02 -1.25", "Cu 2.36 0.02 1.28", "Cu -2.38 0.10 -1.26", "Cu -2.38 0.09 1.28", "Cu 1.95 -2.08 -0.05", "Cu -2.14 -2.02 -0.03", "Cu 1.48 2.03 -2.41", "Cu 1.48 2.03 2.63", "Cu -3.08 2.16 0.07"]}, "in_the_perfect_crystal": {"nearest_atoms": "12 Cu at 2.55–2.57 Å", "ang_off_its_site": 0.0, "host_atoms_that_moved_over_0.3_bonds": 0, "Lowdin_charge_e": -0.26, "moment_added_to_the_cell_muB": 0.0, "atoms": ["Pt 0.00 0.00 0.00", "Cu 0.00 0.00 2.55", "Cu 0.00 0.00 -2.55", "Cu 2.22 0.00 1.28", "Cu 0.74 -2.10 1.28", "Cu 2.22 0.00 -1.28", "Cu 0.74 -2.10 -1.28", "Cu -2.22 0.00 1.28", "Cu 1.48 2.10 0.00", "Cu -0.74 2.10 1.28", "Cu -1.48 -2.09 0.00", "Cu -2.22 0.00 -1.28", "Cu -0.74 2.10 -1.28", "Cu -1.46 -2.06 2.52", "Cu 1.46 2.06 -2.52", "Cu -1.46 -2.06 -2.52", "Cu 1.46 2.06 2.52", "Cu 2.92 -2.06 0.00", "Cu -2.92 2.06 0.00"]}}, "run_times": ["PBEsol relaxation of the host alone in the dipole's cell, with a search for lower electronic states, in our DFT code (630 atoms): 127 s on one H100.", "a search of a defect's sites and shapes, with the learned potential PET-MAD, 2 runs (243 to 630 atoms): 85 to 120 s each on 16 vCPUs (Intel Xeon).", "PBEsol relaxation of the defect in the dipole's cell, with a search for lower electronic states, in our DFT code, 4 runs (630 atoms): 119 to 121 s each on one H100.", "PBEsol single point of the host alone in the dipole's cell, on a finer mesh, in our DFT code (630 atoms): 132 s on one H100.", "PBEsol single point of the defect in the dipole's cell, on a finer mesh, in our DFT code, 2 runs (630 atoms): 141 to 160 s each on one H100.", "r²SCAN single point of the defect in the dipole's cell, with a search for lower electronic states, in our DFT code (630 atoms): 191 s on one H100.", "r²SCAN single point of the host alone in the dipole's cell, with a search for lower electronic states, in our DFT code (630 atoms): 168 s on one H200.", "RPBE single point of the defect in the dipole's cell, with a search for lower electronic states, in our DFT code (630 atoms): 114 s on one H100.", "RPBE single point of the host alone in the dipole's cell, with a search for lower electronic states, in our DFT code (630 atoms): 108 s on one H200.", "PBEsol relaxation of the host alone in the perfect supercell, with a search for lower electronic states, in our DFT code (243 atoms): 452 s on 16 vCPUs (AMD EPYC).", "PBEsol relaxation of the defect in the perfect supercell, with a search for lower electronic states, in our DFT code (243 atoms): 620 s on 16 vCPUs (Intel Xeon).", "PBEsol single point of the host alone in the perfect supercell, on a finer mesh, in our DFT code (243 atoms): 25 s on one H100.", "PBEsol single point of the defect in the perfect supercell, on a finer mesh, in our DFT code (243 atoms): 23 s on one H100.", "r²SCAN single point of the defect in the perfect supercell, with a search for lower electronic states, in our DFT code (243 atoms): 1,053 s on 16 vCPUs (Intel Xeon).", "r²SCAN single point of the host alone in the perfect supercell, with a search for lower electronic states, in our DFT code (243 atoms): 711 s on 16 vCPUs (AMD EPYC).", "RPBE single point of the defect in the perfect supercell, with a search for lower electronic states, in our DFT code (243 atoms): 646 s on 16 vCPUs (Intel Xeon).", "RPBE single point of the host alone in the perfect supercell, with a search for lower electronic states, in our DFT code (243 atoms): 420 s on 16 vCPUs (AMD EPYC)."]}